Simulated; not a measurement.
{"property": "nucleation of a metal on a surface: a small cluster, flat against heaped", "metal": "Mg", "atoms": 6, "substrate": "bare TaC(100)", "series": ["Mg clusters on bare TaC(100), by the number of atoms", "Clusters of 6 atoms on bare TaC(100), by the metal", "Clusters of 6 Mg atoms, by the substrate"], "slab": "The slab was cut from the bulk crystal, with 4 atomic layers. The lowest 2 are held at the bulk's places. Its cell has 104 atoms. ", "method": "Plane-wave PAW DFT, with a dipole correction, a 3×3 k-mesh and 0.15 eV of Gaussian smearing, from which the energies are extrapolated to none. r²SCAN+rVV10 (cutoff 450 eV) chose the structures. RPBE (420 eV) and PBEsol (420 eV) relaxed those again wherever they give a value, with no wider search. All are on r²SCAN+rVV10's lattice. In the DFT code each final energy had a search for lower electronic states with collinear spins, which doesn't try every magnetic order. There is no spin–orbit, zero-point or thermal term, and no vibrations were calculated. The free atom is in each method's lowest state, which needn't be the real atom's.", "search": "The learned potentials PET-MAD-S v1.6.0 and PET-OMat-S v1.0.0 (with D3) and a third one relaxed 510 random, grown and altered starts, and any that split or came within 4.3 Å of its periodic image was dropped. r²SCAN+rVV10 at 450 eV on a 2×2 k-mesh shifted off Γ began to relax 14 of their low structures, and went on with 3, of which 2 had the full settings. A potential also chose some of the relaxations' steps, but every structure here ends on DFT's own forces (at most 0.06 eV/Å, or 0.08 in the other relaxed methods).", "definitions": "A cluster is heaped if an atom sits on top of others, or stands over 1.2 Å above one and clearly further from the slab, so an upright one counts. Any other is called flat, and can be tilted, puckered or even three-dimensional. Either may be a saddle. One under which a bond of the slab has parted counts apart, as reacted. Reactions, alloying and defects weren't searched for. But for their difference, the energies are of the lower of flat and heaped, and a positive binding is a gain.", "known_errors": "This method missed our own marks against measurements. In r²SCAN+rVV10, dimers' binding on metals had a median error of 47% (0.09 eV; always guessing the measured median gives 34%), too strong in 6 of 14, with the right sign in 10 of 11 changes over 0.1 eV. Lone atoms' binding, nearly all on metals, had a median error of 26% (0.53 eV; always guessing the measured median gives 15%), too strong in 21 of 26, with the right sign in 48 of 62 changes over 0.1 eV. Whether the flat cluster of six is the lower gave the observed wetting in 50 of 59 pairs, and wrongly said 'wets' in 9 and 'does not wet' in 0, while guessing that metals alone are wetted gets 50. No nitride, silica or passivated face was among these. A search of twice the effort from another seed, on 25 random pairs of this sort, ended over 0.1 eV lower for 8 of 129 structures and as much higher for 1 (by at most 1.2 eV, or 11% of that one's binding against free atoms). It found 6 forms that the first hadn't, and missed 3. With a denser mesh (and a metal one layer thicker) or a wider sheet, the binding per atom of 12 clusters of four against free atoms moved by at most 0.09 eV (2%). Heaped less flat moved by at most 0.11 eV (10% of its mean size), but for one case whose new search missed the lowest heap, by 2.0 eV.", "doubts": ["Some of these results are doubtful; see the notes after them."], "energies_eV": {"heaped less flat, for the whole cluster (positive if flat is lower)": {"r²SCAN+rVV10": 1.38, "RPBE": 1.04, "PBEsol": 1.28}, "binding per atom, against lone adatoms": {"r²SCAN+rVV10": 0.71, "RPBE": 0.67, "PBEsol": 0.67}, "binding of the last atom, against a lone adatom": {"r²SCAN+rVV10": 1.25, "RPBE": 1.2, "PBEsol": 1.17}, "energy per atom over the bulk metal": {"r²SCAN+rVV10": -0.18, "RPBE": 0.01, "PBEsol": -0.16}, "binding per atom, against free atoms": {"r²SCAN+rVV10": 1.99, "RPBE": 1.33, "PBEsol": 1.88}, "binding against two clusters, of 4 and 2 atoms": {"r²SCAN+rVV10": 1.11, "RPBE": 1.1, "PBEsol": 1.06}, "binding against two clusters, of 3 and 3 atoms": {"r²SCAN+rVV10": 1.25, "RPBE": 1.24, "PBEsol": 1.21}}, "agreement_on_the_sign": {"heaped less flat, for the whole cluster (positive if flat is lower)": "all 3 methods agree", "binding per atom, against lone adatoms": "all 3 methods agree"}, "structures_in_r²SCAN+rVV10": {"surface_cell_ang": [[11.35, 0.0], [0.0, 11.35]], "flat": {"shape": "planar", "raised_atoms": 0, "distances_between_neighbours_ang": [3.12, 3.12, 3.16, 3.16, 3.18, 3.18, 3.36], "each_atom's_nearest_in_the_slab_ang": ["C 2.22", "C 2.22", "C 2.21", "C 2.21", "C 2.21", "C 2.21"], "heights_over_the_clean_slab's_highest_atom_but_H_ang": [2.15, 2.15, 2.16, 2.15, 2.15, 2.16], "largest_move_of_a_slab_atom_but_H_ang": 0.07, "bader_charge_e": 6.03, "atoms'_Hirshfeld_moments_muB": [0.0, 0.0, 0.0, 0.0, 0.0, 0.0], "moment_of_the_cell_muB": 0.0, "work_function_eV": 3.67, "binding_within_the_cluster_lifted_off_and_frozen_eV": 1.35, "binding_of_that_frozen_cluster_to_the_slab_eV": 10.61, "distance_to_its_periodic_image_ang": 4.3, "atoms_from_its_middle_ang": ["Mg 1.39 -0.95 0.00", "Mg -1.39 0.95 0.00", "Mg 0.42 3.57 0.01", "Mg 2.99 1.73 -0.01", "Mg -2.99 -1.73 -0.01", "Mg -0.41 -3.57 0.01"], "nearest_slab_atoms_ang": ["C -3.06 -1.74 -2.21", "C 3.06 1.74 -2.21", "C -0.43 -3.50 -2.20", "C 0.43 3.50 -2.20", "C -1.31 0.88 -2.22", "C 1.31 -0.88 -2.22", "Ta 0.00 -5.68 -2.27", "Ta -1.78 3.08 -2.28", "Ta 1.78 -3.08 -2.28", "Ta 3.52 -0.44 -2.26", "Ta -3.52 0.44 -2.26", "Ta -0.86 -1.32 -2.29", "Ta 0.86 1.32 -2.29", "Ta 2.64 3.95 -2.26", "Ta -2.64 -3.95 -2.26", "Ta -5.26 -2.19 -2.30", "Ta 5.26 2.19 -2.30"]}, "heaped": {"shape": "three-dimensional", "raised_atoms": 1, "distances_between_neighbours_ang": [3.01, 3.02, 3.04, 3.07, 3.07, 3.08, 3.09, 3.11, 3.14], "each_atom's_nearest_in_the_slab_ang": ["C 2.21", "C 2.22", "C 2.21", "C 2.24", "C 2.18", "Ta 4.42"], "heights_over_the_clean_slab's_highest_atom_but_H_ang": [2.17, 2.16, 2.17, 2.17, 2.13, 4.29], "largest_move_of_a_slab_atom_but_H_ang": 0.07, "atoms'_Hirshfeld_moments_muB": [0.0, 0.0, 0.0, 0.0, 0.0, 0.0], "moment_of_the_cell_muB": 0.0, "work_function_eV": 3.74, "binding_within_the_cluster_lifted_off_and_frozen_eV": 2.2, "binding_of_that_frozen_cluster_to_the_slab_eV": 8.38, "distance_to_its_periodic_image_ang": 6.2, "atoms_from_its_middle_ang": ["Mg 1.09 -1.62 -0.34", "Mg 2.82 0.92 -0.35", "Mg 0.24 2.59 -0.35", "Mg -1.56 0.07 -0.34", "Mg -3.30 -2.47 -0.39", "Mg 0.69 0.49 1.77"], "nearest_slab_atoms_ang": ["C -3.25 -2.56 -2.57", "C 1.11 -1.70 -2.55", "C 0.24 2.69 -2.56", "C 2.87 0.93 -2.57", "C -1.51 0.07 -2.58", "Ta -3.71 -0.36 -2.65", "Ta 0.67 0.49 -2.65", "Ta -5.44 -3.01 -2.65", "Ta -1.07 -2.15 -2.65", "Ta 3.32 -1.27 -2.64", "Ta 2.44 3.14 -2.64", "Ta -1.98 2.27 -2.65", "Ta 5.06 1.38 -2.68", "Ta -2.82 -4.77 -2.66", "Ta -0.20 4.88 -2.67", "Ta 1.56 -3.89 -2.68"]}}, "lone_adatom": {"binding_against_the_free_atom_eV": {"r²SCAN+rVV10": 1.28, "RPBE": 0.66, "PBEsol": 1.21}, "in_r²SCAN+rVV10": {"each_atom's_nearest_in_the_slab_ang": ["C 2.18"], "heights_over_the_clean_slab's_highest_atom_but_H_ang": [2.14], "largest_move_of_a_slab_atom_but_H_ang": 0.07, "bader_charge_e": 0.77, "atoms'_Hirshfeld_moments_muB": [0.0], "moment_of_the_cell_muB": 0.0, "work_function_eV": 3.76}}, "free_atom's_unpaired_electrons": {"r²SCAN+rVV10": 0.0, "RPBE": 0.0, "PBEsol": 0.0}, "bulk_metal_cohesive_energy_eV": {"r²SCAN+rVV10": 1.82, "RPBE": 1.33, "PBEsol": 1.72}, "clean_slab_in_r²SCAN+rVV10": {"work_function_eV": 3.57}, "other_runs": "Those of the lone adatom, the clean slab and the other references are in this pair's record of two atoms, and each smaller cluster's in its own.", "notes_on_the_results": {"doubts": ["With 5 and 6 Mg a learned potential gave a lower structure that came too near its periodic image, such as an endless chain, so a larger cell may hold a lower and longer shape."]}, "run_times": ["relaxations with a learned potential, and not DFT, 5 runs (110 atoms): 1 to 35 s each on one shared H100.", "search for a cluster's structures on the learned potential PET-MAD-S v1.6.0 (110 atoms): 379 s on 8 vCPUs (Intel Xeon).", "search for a cluster's structures on the learned potential PET-OMat-S v1.0.0 (110 atoms): 459 s on 8 vCPUs (AMD EPYC).", "r²SCAN+rVV10 points of a first look at a cluster, in the DFT code (110 atoms): 12 s on one H100.", "r²SCAN+rVV10 points of a first look at a cluster (first steps chosen on PET-MAD-S v1.6.0, corrected to them), in the DFT code, 4 runs (110 atoms): 20 to 21 s each on one H100.", "r²SCAN+rVV10 points of a first look at a cluster (first steps chosen on PET-OMat-S v1.0.0, corrected to them), in the DFT code, 9 runs (110 atoms): 18 to 20 s each on one H100.", "r²SCAN+rVV10 points that relax a cluster (first steps chosen on PET-MAD-S v1.6.0, corrected to them), in the DFT code (110 atoms): 17 s on one H100.", "r²SCAN+rVV10 points that relax a cluster (first steps chosen on PET-OMat-S v1.0.0, corrected to them), in the DFT code (110 atoms): 31 s on one H100.", "r²SCAN+rVV10 points that relax a cluster, with the search for lower states, in the DFT code (110 atoms): 57 s on one H100.", "r²SCAN+rVV10 points that relax a cluster, with the search for lower states (first steps chosen on PET-MAD-S v1.6.0, corrected to them), in the DFT code (110 atoms): 63 s on one H100.", "RPBE points that relax a cluster, with the search for lower states, in the DFT code (110 atoms): 33 s on one H100.", "PBEsol points that relax a cluster, with the search for lower states, in the DFT code (110 atoms): 32 s on one H100.", "r²SCAN+rVV10 single points of a cluster lifted off its slab, with the search for lower states, in the DFT code, 2 runs (6 atoms): 14 to 18 s each on one H100.", "RPBE points that relax a cluster, with the search for lower states (first steps chosen on PET-MAD-S v1.6.0, corrected to them), in the DFT code (110 atoms): 37 s on one H100.", "PBEsol points that relax a cluster, with the search for lower states (first steps chosen on PET-MAD-S v1.6.0, corrected to them), in the DFT code (110 atoms): 37 s on one H100."]}